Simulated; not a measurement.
{"series": "The ideal strength of Cr3Si-type crystals in shear on (0 0 1) along [1 1 0]", "what_changes": "the crystal", "about": "These values are gathered from the members' own records, and the series may have further members that aren't given here. A pair of members is compared in the methods that have both. The methods disagree on it if two put it in opposite orders, each by more than any stated margin, and it's otherwise too close to tell if one is within that margin. Signs are counted likewise. A percentage is null where the mean size is within the margin. Agreement between methods doesn't show that they're right.", "quantities": [{"quantity": "the peak stress, in GPa", "methods_and_checks": ["The ideal strength is the first peak of the true stress against the engineering strain, along a path that keeps the cell's periodicity and the symmetry that the load leaves. It is an upper bound for a crystal with no defects, and real ones usually fail far below it. Each functional followed its own path in VASP 6.6.1 (a patched build). On the cases calculated so far, the main method missed its check against published measurements, most of them taken from abstracts or at second hand: a crystal's lowest limit in shear differed from the stress at an indenter's first pop-in by 38% (1.9 GPa) at the median of 22 crystals, and was the higher in 12, and the order was right in 83% of the pairs whose measurements differ by over 30%."], "members": [{"member": "Cr3Si-type Mo3Al", "r2SCAN": 22.7, "PBEsol": 22.6, "RPBE": 20.3}, {"member": "Cr3Si-type Mo3Si", "r2SCAN": 22.9, "PBEsol": 22.5, "RPBE": 20.2}], "agreement": {"margin": 0.2, "all methods": {"on_each_member's_sign": {"agree": 2, "disagree": 0}, "on_each_pair's_order": {"agree": 0, "disagree": 0, "too_close_to_tell": 1}}, "PBEsol against r2SCAN": {"on_each_member's_sign": {"agree": 2, "disagree": 0}, "on_each_pair's_order": {"agree": 0, "disagree": 0, "too_close_to_tell": 1}, "mean_difference": -0.25, "mean_absolute_difference_as_percent_of_the_mean_size": 1.1, "mean_absolute_difference_in_changes_between_members_as_percent_of_their_mean_size": null}, "RPBE against r2SCAN": {"on_each_member's_sign": {"agree": 2, "disagree": 0}, "on_each_pair's_order": {"agree": 0, "disagree": 0, "too_close_to_tell": 1}, "mean_difference": -2.55, "mean_absolute_difference_as_percent_of_the_mean_size": 11.2, "mean_absolute_difference_in_changes_between_members_as_percent_of_their_mean_size": null}}}, {"quantity": "the strain at the peak, in per cent", "methods_and_checks": ["The ideal strength is the first peak of the true stress against the engineering strain, along a path that keeps the cell's periodicity and the symmetry that the load leaves. It is an upper bound for a crystal with no defects, and real ones usually fail far below it. Each functional followed its own path in VASP 6.6.1 (a patched build). On the cases calculated so far, the main method missed its check against published measurements, most of them taken from abstracts or at second hand: a crystal's lowest limit in shear differed from the stress at an indenter's first pop-in by 38% (1.9 GPa) at the median of 22 crystals, and was the higher in 12, and the order was right in 83% of the pairs whose measurements differ by over 30%."], "members": [{"member": "Cr3Si-type Mo3Al", "r2SCAN": 31.5, "PBEsol": 31.5, "RPBE": 31.5}, {"member": "Cr3Si-type Mo3Si", "r2SCAN": 28.0, "PBEsol": 28.0, "RPBE": 28.0}], "agreement": {"margin": 2.0, "all methods": {"on_each_member's_sign": {"agree": 2, "disagree": 0}, "on_each_pair's_order": {"agree": 1, "disagree": 0}}, "PBEsol against r2SCAN": {"on_each_member's_sign": {"agree": 2, "disagree": 0}, "on_each_pair's_order": {"agree": 1, "disagree": 0}, "mean_difference": 0.0, "mean_absolute_difference_as_percent_of_the_mean_size": 0.0, "mean_absolute_difference_in_changes_between_members_as_percent_of_their_mean_size": 0.0}, "RPBE against r2SCAN": {"on_each_member's_sign": {"agree": 2, "disagree": 0}, "on_each_pair's_order": {"agree": 1, "disagree": 0}, "mean_difference": 0.0, "mean_absolute_difference_as_percent_of_the_mean_size": 0.0, "mean_absolute_difference_in_changes_between_members_as_percent_of_their_mean_size": 0.0}}}]}